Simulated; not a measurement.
{"formula": "Mn2AsTe", "space_group": "P-6m2", "property": "Bader charges", "method": {"name": "r²SCAN, with Bader's analysis of the density", "program": "our DFT code", "known_error": "In our tests on over 100 crystals, our DFT code's and VASP's mean charges of an element differed by 0.01 e in the median, and by about 0.3 e at most, in perchlorates, where our DFT code's match a calculation with all the electrons."}, "notes": ["A Bader charge is not an oxidation state: in a salt it's usually smaller, and in an alloy it also counts how the atoms share the space.", "Our own script averages the atoms' charges, and gives any maximum of the density on a bond between two like atoms of a non-metal or metalloid to those atoms.", "Electrons between the atoms, as in an electride, count as an atom's unless the density has a maximum there.", "The values leave out spin–orbit coupling.", "The remaining notes are on the crystal's structure and ground state.", "r²SCAN can give a metal moments that are too large, or that the real one lacks, and can choose the wrong order.", "r²SCAN's large moments on Mn made several metals' volumes over 5% too large in our tests."], "caution": "The crystal's structure or ground state is in some doubt; see the notes after the results.", "values": {"mean_charges_e": {"Mn": 0.94, "As": -1.03, "Te": -0.84}, "mean_basin_volumes_Å3": {"Mn": 12.7, "As": 26.2, "Te": 31.7}}, "structure": {"cell": {"a": 3.934, "c": 6.222}, "sites": [["Mn", "2g", 0, 0, 0.2237], ["As", "1c", "1/3", "2/3", 0], ["Te", "1f", "2/3", "1/3", 0.5]], "relaxed_in": "r²SCAN", "starting_structure": "a guess, made by putting other elements into a known structure and scaling its cell"}, "ground_state": {"method": "r²SCAN", "program": "our DFT code", "energy_above_hull_meV_per_atom": 124, "magnetic_order": "antiferromagnetic"}, "notes_on_the_results": {"notes": ["The remaining notes are on the crystal's structure and ground state.", "In its magnetic order, a distortion strains the crystal by up to 0.4% and shifts atoms by up to 0.02 Å, which is averaged out in the structure that is given."]}, "run_times": {"this_property": ["Our DFT code, r²SCAN single point with Bader charges (16 atoms, 1,100 k-points, spin-polarised): 3.8 min on 16 vCPUs (AMD EPYC)."]}}